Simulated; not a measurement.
{"formula": "FrNaCdS2", "space_group": "I-4m2", "property": "Bader charges", "method": {"name": "r²SCAN+rVV10, with Bader's analysis of the density", "program": "our DFT code", "known_error": "In our tests on over 100 crystals, our DFT code's and VASP's mean charges of an element differed by 0.01 e in the median, and by about 0.3 e at most, in perchlorates, where our DFT code's match a calculation with all the electrons."}, "notes": ["A Bader charge is not an oxidation state: in a salt it's usually smaller, and in an alloy it also counts how the atoms share the space.", "Our own script averages the atoms' charges, and gives any maximum of the density on a bond between two like atoms of a non-metal or metalloid to those atoms.", "The values leave out spin–orbit coupling.", "The remaining notes are on the crystal's structure and ground state.", "Nearly all the compounds of Fr from which the hull is built are copies of like elements' compounds, so a missing competing phase is likelier than usual.", "The gap in r²SCAN+rVV10 is typically 20 to 30% too narrow, by our tests."], "values": {"mean_charges_e": {"Fr": 0.82, "Na": 0.82, "Cd": 0.77, "S": -1.2}, "mean_basin_volumes_Å3": {"Fr": 41.8, "Na": 8.4, "Cd": 21.4, "S": 34.1}}, "structure": {"cell": {"a": 4.42, "c": 14.302}, "sites": [["Fr", "2a", 0, 0, 0], ["Na", "2c", 0, 0.5, 0.25], ["Cd", "2d", 0, 0.5, 0.75], ["S", "4e", 0, 0, 0.3506]], "relaxed_in": "r²SCAN+rVV10", "starting_structure": "a guess, made by putting other elements into another crystal's structure, with its cell estimated from like compounds, by learned potentials and a fit to DFT's volumes"}, "ground_state": {"method": "r²SCAN+rVV10", "program": "our DFT code", "energy_above_hull_meV_per_atom": 0, "magnetic_order": "none"}, "run_times": {"this_property": ["Our DFT code, r²SCAN+rVV10 single point with Bader charges (5 atoms, 288 k-points): 23 s on 4 vCPUs (Intel Xeon)."]}}